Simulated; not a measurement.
{"formula": "YMnSe3", "space_group": "Pnma", "property": "plasma frequency and Fermi velocity", "method": {"name": "r²SCAN", "program": "The DFT code and BoltzTraP2 26.3.1", "known_error": "In our tests on 28 metals, its plasma frequencies missed the measured ones by 13% in the median and were mostly too high, most of all in the magnets Fe and FeSn, at 1.7 and 2.6 times the measured."}, "notes": ["BoltzTraP2 interpolated the bands from 231 irreducible k-points. The sums over the Fermi surface are at 300 K, without spin–orbit coupling. The plasma frequency is Drude's, unscreened. All electrons are taken to have one mean free path λ, which isn't calculated. Correlations that make electrons heavier are left out.", "These are the figures of the magnetic order that is given, and can change much with that order.", "The remaining notes are on the crystal's structure and ground state.", "Without a U, r²SCAN can turn an insulating sulfide or selenide with moments into a metal, as r²SCAN did GaV₄S₈ in our tests, though most such metals had no gap in HSE06 either.", "r²SCAN can give a metal moments that are too large, or that the real one lacks, and can choose the wrong order."], "caution": "Some of these results are doubtful; see the notes after them.", "structure": {"cell": {"a": 8.08, "b": 3.953, "c": 13.476}, "sites": [["Y", "4c", 0.0971, 0.25, 0.1709], ["Mn", "4c", 0.3415, 0.25, 0.949], ["Se", "4c", 0.1904, 0.25, 0.7857], ["Se", "4c", 0.3499, 0.25, 0.5092], ["Se", "4c", 0.4823, 0.25, 0.117]], "relaxed_in": "r²SCAN", "starting_structure": "a guess, made by putting other elements into a known structure and scaling its cell"}, "values": {"plasma_frequency_eV": 1.37, "rms_fermi_velocity_1e5_m_per_s": 2.43, "resistivity_times_mean_free_path_1e-16_ohm_m2": 72.5, "lowest_plasma_frequency_eV": 1.06, "highest_plasma_frequency_eV": 1.65, "resistivity_times_mean_free_path_along_best_axis_1e-16_ohm_m2": 54.1, "resistivity_times_mean_free_path_along_worst_axis_1e-16_ohm_m2": 99.6, "spin_polarisation_of_current_percent": 100}, "ground_state": {"method": "r²SCAN", "program": "dft", "energy_above_hull_meV_per_atom": 91, "magnetic_order": "ferromagnetic"}, "notes_on_the_results": {"notes": ["The plasma frequency is 1.65 eV along b, 1.34 along a and 1.06 along c, with a root mean square of 1.37.", "The resistivity times λ is 54.1 × 10⁻¹⁶ Ω m² along b, 77.8 along a and 99.6 along c, with a harmonic mean of 72.5.", "The mean plasma frequency is 1.37 eV for the majority spin and 0.00 eV for the minority spin, which add in squares. In these sums the two spins have 0.26 and 0.00 states per eV and atom. With one relaxation time, the current's spin polarisation is 100%, in favour of the majority spin.", "In this method it has few carriers, whose number rests on a slight overlap of the bands, so these figures are only rough."]}, "run_times": {"this_property": ["r²SCAN single point with band energies, 5 runs (20 atoms, 210 k-points, spin-polarised): from 39 s (bands at 42 k-points) to 2.4 min (bands at 320 k-points) on 16 vCPUs (AMD EPYC), summing to 7.7 min.", "BoltzTraP2, band interpolation and Boltzmann transport, 3 runs (20 atoms, 12 bands): from 4 s (42 irreducible k-points) to 5 s (231 irreducible k-points) on 4 vCPUs (AMD EPYC), summing to 13 s.", "Together these used 2.1 vCPU-hours."]}}